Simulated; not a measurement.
{"material": "Fm-3m MgO(100) on P-43n Ag₃PO₄(100)", "family": "junctions of semiconductors and insulators", "design": {"substrate": "Ag3PO4", "film": "MgO", "fit": 1}, "method": "One abrupt interface between two stoichiometric slabs in vacuum, at 0 K, with the film strained to the substrate. Indices are on the axes of each space group's standard setting. Each crystal was relaxed beforehand in r²SCAN+rVV10 in VASP. The learned potential PET-MAD ranked its faces and endings, and with D3 chose the arrangement, and but for magnetic metals and some other magnets set the film's thinning and inner displacements and each slab's far face, which DFT holds as they are. r²SCAN+rVV10 in our DFT code (PAW, 480 eV, dipole correction) relaxed up to 6 Å on each side of the interface, and the same atoms of each slab alone, for up to three pairs of endings. The values are those of the pair with the highest work of separation less the cost of its two cuts, which is the potential's less what the bare slabs gain in DFT. Band edges are those of the unstrained bulk crystals in HSE06, plus any spin–orbit shift from r²SCAN in VASP, lined up by the atoms' potentials in each slab's middle, and followed to the interface along any field there.", "check_against_measurements": {"summary": "The valence offsets were compared with published measurements on 103 pairs, whatever face was measured, and the conduction offsets on 40, many of them derived from measured gaps. They were 0.91 and 0.93 eV off (root mean square). Half of the valence offsets were within 0.38 eV, but 19 missed by over 1 eV, and the worst by 3.9 eV. Sorted afterwards, those with a face that is said to be made neutral by a partly filled plane, or with a warning of a field, did no better than predicting no change, and those with a gap of over 6 eV were about 1.2 eV off. The work and the dipole are unchecked. About a fifth of the library was added after this comparison: most of its magnets, ordered alloys and semimetals, every crystal of over 24 atoms, and those with Pr, Nd or a noble gas.", "properties": {"valence offset": {"bar": "missed, with a mean error in a change of 0.92 eV, against a bar of 0.35 and 1.76 for predicting no change", "least_change_taken_as_resolved": "0.95 eV"}, "conduction offset": {"bar": "missed, with a mean error in a change of 0.70 eV, against a bar of 0.35 and 1.42 for predicting no change", "least_change_taken_as_resolved": "0.95 eV"}}}, "known_limit": "Our DFT code often warns that a k-mesh, which is shifted off Γ, lacks the crystal's symmetry. For 107 bulk crystals with that warning, the HSE06 gaps were within 0.1 eV of VASP's. Its effect on the slabs is untested.", "warnings": ["Nothing tests how far the two crystals would react in time, or whether this interface could be grown. Other faces, endings or oxygen contents can give very different values."], "caution": "Some of these results are doubtful; see the notes after them.", "substrate": {"formula": "Ag3PO4", "space_group": "P-43n", "lattice_lengths_A": [5.982, 5.982, 5.982], "face": "(100)", "cells_in_the_ending": 2, "outer_planes_before_relaxing": "Ag, O₄ at 0.6 Å, Ag₄P₂ at 1.5 Å, O₄ at 2.4 Å", "on_the_relaxed_bare_face": "each element's outermost atom lies at a depth of 0.0 Å for Ag, 0.2 Å for O and 1.0 Å for P", "hse06_gap_eV": 1.77, "r2scan_rvv10_gap_without_spin_orbit_coupling_eV": 0.56, "spin_orbit_coupling_included": true, "bare_ionisation_energy_eV": 6.72, "bare_electron_affinity_eV": 4.95}, "film": {"formula": "MgO", "space_group": "Fm-3m", "lattice_lengths_A": [4.185, 4.185, 4.185], "face": "(100)", "cells_in_the_ending": 1, "outer_planes_before_relaxing": "MgO, MgO at 2.1 Å", "on_the_relaxed_bare_face": "each element's outermost atom lies at a depth of 0.0 Å for O and 0.0 Å for Mg", "note": "The lattice lengths are the unstrained crystal's, and the bare levels the strained film's.", "hse06_gap_eV": 6.69, "r2scan_rvv10_gap_without_spin_orbit_coupling_eV": 5.78, "spin_orbit_coupling_included": false, "bare_ionisation_energy_eV": 6.34, "bare_electron_affinity_eV": -0.36}, "fit": "8 cells of MgO(100) on 2 of Ag₃PO₄(100), with [010] along [011], in 71.6 Å² and 272 atoms; the film is strained by +1.1% and +1.1% in the plane and −0.4% along its normal", "values": {"valence_offset_eV": 0.11, "conduction_offset_eV": 5.03, "work_of_separation_J_per_m2": 0.96, "shortest_distance_across_A": 2.11, "interface_dipole_eV": -0.27, "alignment": "between types I and II, as the two valence edges are nearly level"}, "standard_errors": {}, "definitions": {"valence_offset_eV": "The film's valence edge less the substrate's.", "conduction_offset_eV": "The film's conduction edge less the substrate's.", "work_of_separation_J_per_m2": "The energy to part the interface into two relaxed slabs, with the film still strained.", "shortest_distance_across_A": "The shortest distance between an atom of the substrate and one of the film.", "interface_dipole_eV": "How far joining raises the film's levels against the substrate's, from where a common vacuum level puts them."}, "search": ["the learned potential PET-MAD, with D3's dispersion, relaxed 32 placings, and has a work of separation of 1.26 J/m² for this one", "Ag₃PO₄(100) is made neutral by a partly filled outer plane, and ends, before relaxing and in 2 cells of its face, in Ag, O₄ at 0.6 Å, Ag₄P₂ at 1.5 Å, O₄ at 2.4 Å", "MgO ends, before relaxing and in one cell of its face, in MgO, MgO at 2.1 Å"], "other_endings": [], "bonding": "shortest distance across 2.11 Å (Mg–O, the film's atom first); contacts within 1.17 times their covalent radii and 0.7 Å of both atoms' shortest: Mg–O 8.4 per nm² at 2.11–2.41 Å, O–Ag 1.4 per nm² at 2.25 Å, Mg–Ag 4.2 per nm² at 2.81–3.04 Å", "structure": {"cell_A": [[5.982, 5.982, 0.0], [-5.982, 5.982, 0.0], [0.0, 0.0, 56.0]], "symbols": "Ag O O O O Ag Ag P Ag Ag P O O O O Ag Ag O O O O Ag Ag P Ag Ag P O O O O Ag Ag O O O O Ag Ag P Ag Ag P O O O O Ag Ag O O O O Ag Ag P Ag Ag P O O O O Ag Ag O O O O Ag Ag P Ag Ag P O O O O Ag Ag O O O O Ag Ag P Ag Ag P O O O O Ag Ag O O O O Ag Ag P Ag Ag P O O O O Ag Ag O O O O Ag Ag P Ag Ag P O O O O Ag Mg O Mg O Mg O Mg O Mg O Mg O Mg O Mg O Mg O Mg O Mg O Mg O Mg O Mg O Mg O Mg O Mg O Mg O Mg O Mg O Mg O Mg O Mg O Mg O Mg O Mg O Mg O Mg O Mg O Mg O Mg O Mg O Mg O Mg O Mg O Mg O Mg O Mg O Mg O Mg O Mg O Mg O Mg O Mg O Mg O Mg O Mg O Mg O Mg O Mg O Mg O Mg O Mg O Mg O Mg O Mg O Mg O Mg O Mg O Mg O Mg O Mg O Mg O Mg O Mg O Mg O Mg O Mg O Mg O Mg O Mg O Mg O", "substrate_atoms": 128, "positions_from_the_learned_potential_A": [[2.97, 5.97, 7.3], [2.2, 4.0, 7.4], [-1.96, 8.13, 7.45], [1.96, 9.79, 7.47], [3.77, 7.93, 7.4], [-0.01, 10.33, 8.39], [0.01, 7.54, 8.38], [-2.92, 8.98, 8.26], [0.11, 4.35, 8.35], [-0.11, 1.56, 8.35], [2.92, 8.94, 8.27], [-2.1, 9.85, 9.28], [2.02, 2.11, 9.04], [-2.01, 3.83, 9.03], [2.1, 8.08, 9.3], [2.99, 5.97, 10.12], [-2.99, 5.97, 9.74], [0.89, 5.08, 10.5], [-0.94, 6.82, 10.49], [-5.04, 5.12, 10.5], [5.09, 6.86, 10.49], [-1.57, 8.96, 11.37], [1.49, 2.96, 11.28], [-5.95, 5.99, 11.39], [-1.59, 3.01, 11.28], [1.47, 8.96, 11.39], [-0.04, 5.95, 11.39], [-0.85, 11.07, 12.29], [0.9, 0.95, 12.27], [-0.91, 5.02, 12.27], [0.84, 6.85, 12.29], [2.99, 5.98, 12.89], [-2.99, 5.98, 12.89], [2.1, 3.88, 13.49], [-2.1, 8.08, 13.49], [-3.88, 3.88, 13.49], [-2.1, 2.1, 13.49], [-0.0, 10.47, 14.38], [0.0, 7.48, 14.38], [2.99, 2.99, 14.38], [-0.0, 4.49, 14.38], [0.0, 1.5, 14.38], [-2.99, 2.99, 14.38], [3.88, 3.88, 15.28], [-3.88, 8.08, 15.28], [-2.1, 3.88, 15.28], [2.1, 8.08, 15.28], [2.99, 5.98, 15.88], [-2.99, 5.98, 15.88], [0.89, 5.09, 16.48], [-0.89, 6.88, 16.48], [-5.09, 5.09, 16.48], [-0.89, 0.89, 16.48], [-1.5, 8.97, 17.37], [1.5, 2.99, 17.37], [0.0, 0.0, 17.37], [-1.5, 2.99, 17.37], [1.5, 8.97, 17.37], [0.0, 5.98, 17.37], [5.09, 5.09, 18.27], [0.89, 0.89, 18.27], [-0.89, 5.09, 18.27], [0.89, 6.88, 18.27], [2.99, 5.98, 18.87], [-2.99, 5.98, 18.87], [2.1, 3.88, 19.47], [-2.1, 8.08, 19.47], [-3.88, 3.88, 19.47], [-2.1, 2.1, 19.47], [-0.0, 10.47, 20.36], [0.0, 7.48, 20.36], [2.99, 2.99, 20.36], [-0.0, 4.49, 20.36], [0.0, 1.5, 20.36], [-2.99, 2.99, 20.36], [3.88, 3.88, 21.26], [-3.88, 8.08, 21.26], [-2.1, 3.88, 21.26], [2.1, 8.08, 21.26], [2.99, 5.98, 21.86], [-2.99, 5.98, 21.86], [0.89, 5.09, 22.46], [-0.89, 6.88, 22.46], [-5.09, 5.09, 22.46], [-0.89, 0.89, 22.46], [-1.5, 8.97, 23.36], [1.5, 2.99, 23.36], [0.0, 0.0, 23.36], [-1.5, 2.99, 23.36], [1.5, 8.97, 23.36], [0.0, 5.98, 23.36], [5.09, 5.09, 24.25], [0.89, 0.89, 24.25], [-0.89, 5.09, 24.25], [0.89, 6.88, 24.25], [2.99, 5.98, 24.85], [-2.99, 5.98, 24.85], [2.39, 3.8, 25.49], [-1.8, 8.02, 25.59], [-3.64, 3.8, 25.52], [-1.85, 2.04, 25.55], [0.05, 9.75, 26.0], [-0.13, 6.95, 26.61], [-2.85, 8.82, 26.44], [0.11, 3.78, 26.02], [-0.11, 0.88, 26.46], [-2.85, 2.85, 26.43], [-2.08, 9.59, 27.55], [-3.84, 7.83, 27.1], [-1.98, 3.69, 27.45], [2.21, 7.88, 27.21], [3.46, 5.84, 27.73], [-2.64, 5.95, 27.6], [0.8, 5.3, 27.74], [-0.3, 6.27, 29.84], [0.73, 11.22, 27.74], [5.58, 6.22, 29.84], [-1.4, 8.23, 29.26], [1.79, 2.19, 29.46], [0.68, 11.23, 29.28], [-1.09, 2.04, 28.82], [1.98, 8.19, 29.57], [0.78, 5.31, 29.29], [0.37, 9.82, 29.82], [-3.92, 5.81, 29.78], [0.38, 3.89, 29.79], [2.18, 5.77, 29.79], [-2.1, 4.36, 29.8], [-3.32, 6.43, 48.68], [-1.83, 4.94, 48.7], [-1.83, 4.94, 46.6], [-3.32, 6.43, 46.59], [-0.33, 3.44, 44.52], [-1.83, 4.94, 44.5], [-1.82, 4.94, 42.43], [-0.33, 6.43, 42.43], [-3.32, 6.43, 40.35], [-1.82, 4.94, 40.35], [-1.82, 4.94, 38.26], [-3.32, 3.44, 38.26], [-3.31, 6.44, 36.16], [-1.82, 4.94, 36.2], [-1.82, 4.94, 34.08], [-3.3, 6.44, 34.11], [-3.39, 6.39, 31.92], [-1.85, 4.91, 32.01], [-0.33, 9.42, 48.68], [1.17, 7.93, 48.7], [1.17, 7.93, 46.6], [-0.33, 9.42, 46.59], [2.66, 6.43, 44.52], [1.17, 7.93, 44.5], [1.17, 7.93, 42.43], [-3.32, 3.44, 42.43], [-0.33, 9.42, 40.35], [1.17, 7.93, 40.35], [1.17, 7.93, 38.26], [-0.33, 6.43, 38.26], [-0.33, 9.41, 36.16], [1.16, 7.92, 36.21], [1.16, 7.91, 34.07], [-0.33, 9.4, 34.12], [-0.29, 9.49, 31.91], [1.19, 7.92, 32.01], [-3.32, 3.44, 48.68], [-1.83, 1.95, 48.7], [-1.83, 1.95, 46.6], [-3.32, 3.44, 46.59], [-0.33, 0.45, 44.52], [-1.83, 1.95, 44.5], [-1.82, 1.95, 42.43], [-0.33, 3.44, 42.43], [-3.32, 3.44, 40.35], [-1.82, 1.95, 40.35], [-1.82, 1.95, 38.26], [2.66, 6.43, 38.26], [-3.32, 3.43, 36.17], [-1.82, 1.94, 36.21], [-1.82, 1.93, 34.06], [-3.31, 3.43, 34.14], [-3.36, 3.43, 32.13], [-1.84, 1.97, 31.95], [-0.33, 3.44, 48.68], [1.17, 1.95, 48.7], [1.17, 1.95, 46.6], [-0.33, 3.44, 46.59], [-3.32, 6.43, 44.52], [1.17, 1.95, 44.5], [1.17, 1.95, 42.43], [2.66, 3.44, 42.43], [-0.33, 3.44, 40.35], [1.17, 1.95, 40.35], [1.17, 1.95, 38.26], [-0.33, 0.45, 38.26], [-0.33, 3.43, 36.16], [1.17, 1.94, 36.2], [1.17, 1.94, 34.07], [-0.34, 3.43, 34.11], [-0.25, 3.46, 31.95], [1.19, 1.95, 31.98], [-0.33, 6.43, 48.68], [1.17, 4.94, 48.7], [1.17, 4.94, 46.6], [-0.33, 6.43, 46.59], [2.66, 3.44, 44.52], [1.17, 4.94, 44.5], [1.17, 4.94, 42.43], [2.66, 6.43, 42.43], [-0.33, 6.43, 40.35], [1.17, 4.94, 40.35], [1.17, 4.94, 38.26], [-0.33, 3.44, 38.26], [-0.34, 6.44, 36.16], [1.16, 4.94, 36.2], [1.17, 4.94, 34.11], [-0.35, 6.45, 34.1], [-0.31, 6.44, 31.93], [1.16, 4.93, 32.16], [2.66, 6.43, 48.68], [4.16, 4.94, 48.7], [4.16, 4.94, 46.6], [2.66, 6.43, 46.59], [-0.33, 9.42, 44.52], [4.16, 4.94, 44.5], [4.16, 4.94, 42.43], [-0.33, 0.45, 42.43], [2.66, 6.43, 40.35], [4.16, 4.94, 40.35], [4.16, 4.94, 38.26], [2.66, 3.44, 38.26], [2.67, 6.44, 36.16], [4.16, 4.93, 36.2], [4.16, 4.94, 34.08], [2.67, 6.44, 34.13], [2.65, 6.34, 31.88], [4.15, 4.91, 32.07], [-0.33, 0.45, 48.68], [-4.82, 4.94, 48.7], [-4.82, 4.94, 46.6], [-0.33, 0.45, 46.59], [-3.32, 3.44, 44.52], [-4.82, 4.94, 44.5], [-4.81, 4.94, 42.43], [-3.32, 6.43, 42.43], [-0.33, 0.45, 40.35], [-4.81, 4.94, 40.35], [-4.81, 4.94, 38.26], [-0.33, 9.42, 38.26], [-0.33, 0.46, 36.17], [-4.81, 4.94, 36.2], [-4.83, 4.95, 34.12], [-0.34, 0.47, 34.12], [-0.37, 0.43, 31.92], [-4.81, 4.93, 32.17], [2.66, 3.44, 48.68], [-1.83, 7.93, 48.7], [-1.83, 7.93, 46.6], [2.66, 3.44, 46.59], [-0.33, 6.43, 44.52], [-1.83, 7.93, 44.5], [-1.82, 7.93, 42.43], [-0.33, 9.42, 42.43], [2.66, 3.44, 40.35], [-1.82, 7.93, 40.35], [-1.82, 7.93, 38.26], [-3.32, 6.43, 38.26], [2.67, 3.43, 36.16], [-1.82, 7.93, 36.21], [-1.82, 7.93, 34.05], [2.67, 3.42, 34.13], [2.67, 3.48, 32.06], [-1.84, 7.94, 31.88]], "relaxed_positions_A": [[2.97, 5.97, 7.3], [2.2, 4.0, 7.4], [-1.96, 8.13, 7.45], [1.96, 9.79, 7.47], [3.77, 7.93, 7.4], [-0.01, 10.33, 8.39], [0.01, 7.54, 8.38], [-2.92, 8.98, 8.26], [0.11, 4.35, 8.35], [-0.11, 1.56, 8.35], [2.92, 8.94, 8.27], [-2.1, 9.85, 9.28], [2.02, 2.11, 9.04], [-2.01, 3.83, 9.03], [2.1, 8.08, 9.3], [2.99, 5.97, 10.12], [-2.99, 5.97, 9.74], [0.89, 5.08, 10.5], [-0.94, 6.82, 10.49], [-5.04, 5.12, 10.5], [5.09, 6.86, 10.49], [-1.57, 8.96, 11.37], [1.49, 2.96, 11.28], [-5.95, 5.99, 11.39], [-1.59, 3.01, 11.28], [1.47, 8.96, 11.39], [-0.04, 5.95, 11.39], [-0.85, 11.07, 12.29], [0.9, 0.95, 12.27], [-0.91, 5.02, 12.27], [0.84, 6.85, 12.29], [2.99, 5.98, 12.89], [-2.99, 5.98, 12.89], [2.1, 3.88, 13.49], [-2.1, 8.08, 13.49], [-3.88, 3.88, 13.49], [-2.1, 2.1, 13.49], [0.0, 10.47, 14.38], [0.0, 7.48, 14.38], [2.99, 2.99, 14.38], [0.0, 4.49, 14.38], [0.0, 1.5, 14.38], [-2.99, 2.99, 14.38], [3.88, 3.88, 15.28], [-3.88, 8.08, 15.28], [-2.1, 3.88, 15.28], [2.1, 8.08, 15.28], [2.99, 5.98, 15.88], [-2.99, 5.98, 15.88], [0.89, 5.09, 16.48], [-0.89, 6.88, 16.48], [-5.09, 5.09, 16.48], [-0.89, 0.89, 16.48], [-1.5, 8.97, 17.37], [1.5, 2.99, 17.37], [0.0, 0.0, 17.37], [-1.5, 2.99, 17.37], [1.5, 8.97, 17.37], [0.0, 5.98, 17.37], [5.09, 5.09, 18.27], [0.89, 0.89, 18.27], [-0.89, 5.09, 18.27], [0.89, 6.88, 18.27], [2.99, 5.98, 18.87], [-2.99, 5.98, 18.87], [2.1, 3.88, 19.47], [-2.1, 8.08, 19.47], [-3.88, 3.88, 19.47], [-2.1, 2.1, 19.47], [0.0, 10.47, 20.36], [0.0, 7.48, 20.36], [2.99, 2.99, 20.36], [0.0, 4.49, 20.36], [0.0, 1.5, 20.36], [-2.99, 2.99, 20.36], [3.88, 3.88, 21.26], [-3.88, 8.08, 21.26], [-2.1, 3.88, 21.26], [2.1, 8.08, 21.26], [2.99, 5.98, 21.86], [-2.99, 5.98, 21.86], [0.89, 5.09, 22.46], [-0.89, 6.88, 22.46], [-5.09, 5.09, 22.46], [-0.89, 0.89, 22.46], [-1.5, 8.97, 23.36], [1.5, 2.99, 23.36], [0.0, 0.0, 23.36], [-1.5, 2.99, 23.36], [1.5, 8.97, 23.36], [0.0, 5.98, 23.36], [5.09, 5.09, 24.25], [0.89, 0.89, 24.25], [-0.89, 5.09, 24.25], [0.89, 6.88, 24.25], [2.99, 5.98, 24.85], [-2.99, 5.98, 24.85], [2.38, 3.79, 25.46], [-1.77, 8.06, 25.56], [-3.65, 3.8, 25.49], [-1.83, 2.07, 25.52], [0.05, 9.75, 26.05], [-0.15, 6.95, 26.61], [-2.86, 8.82, 26.42], [0.11, 3.83, 26.06], [-0.17, 0.94, 26.49], [-2.85, 2.86, 26.41], [-2.13, 9.58, 27.55], [-3.85, 7.79, 27.01], [-2.0, 3.69, 27.43], [2.22, 7.85, 27.15], [3.46, 5.84, 27.75], [-2.63, 5.96, 27.61], [0.8, 5.35, 27.71], [-0.3, 6.29, 29.81], [0.65, 11.27, 27.69], [5.55, 6.2, 29.83], [-1.48, 8.26, 29.36], [1.75, 2.16, 29.48], [0.64, 11.23, 29.24], [-1.19, 2.04, 28.96], [1.96, 8.17, 29.57], [0.78, 5.32, 29.26], [0.35, 9.8, 29.73], [-3.95, 5.81, 29.68], [0.36, 3.89, 29.71], [2.18, 5.75, 29.75], [-2.12, 4.42, 29.81], [-3.32, 6.43, 48.68], [-1.83, 4.93, 48.7], [-1.83, 4.93, 46.61], [-3.32, 6.43, 46.59], [-0.33, 3.44, 44.52], [-1.83, 4.93, 44.51], [-1.82, 4.93, 42.44], [-0.33, 6.43, 42.44], [-3.32, 6.43, 40.35], [-1.82, 4.93, 40.35], [-1.82, 4.93, 38.27], [-3.32, 3.44, 38.27], [-3.32, 6.44, 36.17], [-1.82, 4.94, 36.18], [-1.82, 4.94, 34.09], [-3.3, 6.45, 34.07], [-3.38, 6.4, 31.95], [-1.85, 4.92, 31.99], [-0.33, 9.42, 48.68], [1.17, 7.92, 48.7], [1.17, 7.93, 46.61], [-0.33, 9.42, 46.59], [2.66, 6.43, 44.52], [1.17, 7.92, 44.51], [1.17, 7.93, 42.44], [-3.32, 3.44, 42.44], [-0.33, 9.42, 40.35], [1.17, 7.93, 40.35], [1.17, 7.93, 38.27], [-0.33, 6.43, 38.27], [-0.33, 9.41, 36.17], [1.16, 7.92, 36.18], [1.16, 7.91, 34.08], [-0.33, 9.39, 34.08], [-0.29, 9.49, 31.92], [1.2, 7.93, 31.95], [-3.32, 3.44, 48.68], [-1.83, 1.94, 48.7], [-1.83, 1.94, 46.61], [-3.32, 3.44, 46.59], [-0.33, 0.45, 44.52], [-1.83, 1.94, 44.51], [-1.82, 1.94, 42.44], [-0.33, 3.44, 42.44], [-3.32, 3.44, 40.35], [-1.82, 1.94, 40.35], [-1.82, 1.94, 38.27], [2.66, 6.43, 38.27], [-3.32, 3.43, 36.18], [-1.82, 1.94, 36.19], [-1.82, 1.93, 34.08], [-3.31, 3.43, 34.13], [-3.35, 3.43, 32.14], [-1.83, 1.98, 31.88], [-0.33, 3.44, 48.68], [1.17, 1.94, 48.7], [1.17, 1.94, 46.61], [-0.33, 3.44, 46.59], [-3.32, 6.43, 44.52], [1.17, 1.94, 44.51], [1.17, 1.94, 42.44], [2.66, 3.44, 42.44], [-0.33, 3.44, 40.35], [1.17, 1.94, 40.35], [1.17, 1.94, 38.27], [-0.33, 0.45, 38.27], [-0.33, 3.43, 36.17], [1.17, 1.94, 36.18], [1.17, 1.94, 34.08], [-0.34, 3.43, 34.08], [-0.25, 3.46, 31.97], [1.19, 1.95, 31.94], [-0.33, 6.43, 48.68], [1.17, 4.93, 48.7], [1.17, 4.93, 46.61], [-0.33, 6.43, 46.59], [2.66, 3.44, 44.52], [1.17, 4.93, 44.51], [1.17, 4.93, 42.44], [2.66, 6.43, 42.44], [-0.33, 6.43, 40.35], [1.17, 4.93, 40.35], [1.17, 4.93, 38.27], [-0.33, 3.44, 38.27], [-0.33, 6.44, 36.18], [1.16, 4.94, 36.17], [1.17, 4.95, 34.1], [-0.35, 6.45, 34.06], [-0.3, 6.44, 31.92], [1.16, 4.93, 32.12], [2.66, 6.43, 48.68], [4.16, 4.93, 48.7], [4.16, 4.93, 46.61], [2.66, 6.43, 46.59], [-0.33, 9.42, 44.52], [4.16, 4.93, 44.51], [4.16, 4.93, 42.44], [-0.33, 0.45, 42.44], [2.66, 6.43, 40.35], [4.16, 4.93, 40.35], [4.16, 4.93, 38.27], [2.66, 3.44, 38.27], [2.67, 6.43, 36.17], [4.16, 4.93, 36.18], [4.16, 4.94, 34.08], [2.67, 6.44, 34.09], [2.65, 6.34, 31.9], [4.15, 4.91, 32.04], [-0.33, 0.45, 48.68], [-4.82, 4.93, 48.7], [-4.82, 4.93, 46.61], [-0.33, 0.45, 46.59], [-3.32, 3.44, 44.52], [-4.82, 4.93, 44.51], [-4.81, 4.93, 42.44], [-3.32, 6.43, 42.44], [-0.33, 0.45, 40.35], [-4.81, 4.93, 40.35], [-4.81, 4.93, 38.27], [-0.33, 9.42, 38.27], [-0.33, 0.45, 36.18], [-4.82, 4.94, 36.18], [-4.83, 4.95, 34.11], [-0.34, 0.47, 34.08], [-0.37, 0.42, 31.93], [-4.81, 4.93, 32.12], [2.66, 3.44, 48.68], [-1.83, 7.92, 48.7], [-1.83, 7.93, 46.61], [2.66, 3.44, 46.59], [-0.33, 6.43, 44.52], [-1.83, 7.92, 44.51], [-1.82, 7.93, 42.44], [-0.33, 9.42, 42.44], [2.66, 3.44, 40.35], [-1.82, 7.93, 40.35], [-1.82, 7.93, 38.27], [-3.32, 6.43, 38.27], [2.67, 3.43, 36.18], [-1.82, 7.92, 36.18], [-1.82, 7.93, 34.08], [2.67, 3.41, 34.1], [2.68, 3.49, 32.06], [-1.84, 7.94, 31.79]], "largest_force_eV_per_A": 0.07}, "notes_on_the_results": {"warnings": ["Ag₃PO₄'s bare levels, and so the dipole, are those of its partly filled plane, and may be far from a real surface's. So may the line-up, where the crystals hardly bond.", "The joined cell has rearranged, moving an atom of Ag in Ag₃PO₄ by 2.1 Å, and another search could end elsewhere."]}, "run_times": ["structure search with the learned potential PET-MAD and D3 (272 atoms): 1,100 s on 16 vCPUs (AMD EPYC).", "r²SCAN+rVV10 potentials and edges of a bulk crystal in our DFT code, 2 runs (2 to 16 atoms): 6 to 12 s each on 16 vCPUs (Intel Xeon).", "HSE06 band edges of a bulk crystal in our DFT code, 2 runs (2 to 16 atoms): 4 to 15 s each on 16 vCPUs (AMD EPYC).", "r²SCAN+rVV10 relaxation of a slab in our DFT code, 3 runs (128 to 272 atoms): 117 to 645 s each on 16 vCPUs (AMD EPYC).", "r²SCAN+rVV10 single point of a slab in our DFT code (272 atoms): 574 s on 60 vCPUs (Intel Xeon).", "r²SCAN+rVV10 single point of a slab in our DFT code, 2 runs (128 to 144 atoms): 128 to 204 s each on 16 vCPUs (AMD EPYC, Intel Xeon)."]}